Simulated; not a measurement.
{"property": "binding of a point defect to a dislocation", "host": "Au", "host_structure": "fcc", "dislocation": "1/2⟨110⟩ 60° dislocation", "burgers_vector": "1/2⟨110⟩, 2.89 Å long", "line": "⟨110⟩", "glide_plane": "{111}", "defect": "Fe in place of Au", "series": ["Substitutes for Au, and its vacancy, at the 1/2⟨110⟩ 60° dislocation in Au, by defect", "Fe in place of Au at the dislocations of Au, by dislocation", "Substitutional Fe at the 1/2⟨110⟩ 60° dislocation in fcc elements, by host"], "definition": "The defect's energy in the perfect crystal less that at its best place found at the core, each over the same cell without it, so that a positive value means attraction. The defect is defined by the atoms added and removed, and may take any shape.", "cell": "A periodic cell of 630 atoms, 8.7 Å long along the line, has two straight dislocations of opposite sign. Each lies 22 Å from the nearest other, and the cell was strained to cancel its mean normal stresses across the line, which leaves shear stresses of up to 0.6 GPa. Like dislocations repeat every 44 Å on a glide plane, which makes a split or spread core narrower than a lone one. One dislocation takes the defect.", "method": "Plane-wave PAW DFT in our DFT code, at 0 K, with no vibrations or spin–orbit coupling. Every run has a cutoff of 330 eV (the middle of its fade, and below the program's default for many elements), with our DFT code's larger frozen core for Au, and Gaussian smearing of 0.25 eV. PBEsol relaxed the structures, at its own lattice. The values in r²SCAN and RPBE are single points on those, scaled to each one's own volume. Each supercell's energy follows our DFT code's search for lower electronic states, magnetic ones included. The reference is a perfect supercell of 243 atoms with the same length along the line. Forces are under 0.02 eV/Å, with the atoms over 12 Å across the line from the defect held, on a 1×1×2 k-mesh that is shifted by a quarter step. Half-shifted meshes of 1×2×7 and 3×3×7 in the two cells, run from the same moments with no new search, change PBEsol's binding by +0.00 eV, which is added to each method's value. They also decide between places within 0.08 eV.", "search": "At the core the learned potential PET-OMat made 41 relaxations, from unlike sites and from random leaps. DFT relaxed 5 structures: the lowest of those and some sites picked for their strain or bonding. The perfect crystal was searched likewise, with 1 in DFT.", "known_errors": "This kind of calculation narrowly missed its check against measurements. r²SCAN gave 9 of 13 bindings within a factor of 1.5 (median error 18%), while H in Al, N in Fe, O in Ta and Ag in Al were 36 to 70% too weak. Differences between like cases had 13 of 16 signs right, but a median error of 53%, where 50% was allowed. That covers only the hosts Al, Fe, Ni, Cu, Ag, Ta and W. In a test with embedded-atom potentials, this cell bound a vacancy 15% more strongly in Al and 26% more strongly in Cu than a cell over twice as wide. In 5 DFT repeats, a line at least half as long again changed the binding by 0.015 eV (3%) on average. In 11 random cases, a search twice as wide and from another seed changed none by over 0.03 eV (3%). On nine bindings in Al, Cu, Mo and W, eight of them in smaller cells, r²SCAN in VASP differed by 0.012 eV (2%) on average, and by at most 0.035 eV (9%). On 27 in Al, Nb and Ta it differed by 0.029 eV (4%) on average, and most for Fe, whose moments differed too: by 0.12 eV (14%) in Ta, and by 0.23 eV in Nb, where our DFT code found no binding. In 58 tests of r²SCAN, PBEsol and RPBE on small cells, these settings gave forces within 0.5% of those at 600 eV with the default cores.", "binding_energy_eV": {"PBEsol": 0.08, "r²SCAN": 0.06, "RPBE": 0.05}, "agreement": "All find attraction. They span 0.03 eV, or 47% of their mean size.", "by_place": {"about": "PBEsol's binding at each unlike place that it relaxed, on the relaxations' mesh, plus the finer meshes' change of the best place's binding. So the other rows can be 0.1 eV off.", "columns": ["x from the core's middle (Å)", "y", "the clean site's volume (% over the crystal's)", "nearest atoms", "binding (eV)"], "rows": [[-5.8, -0.3, -1.2, "11 Au at 2.68–2.88 Å", 0.08], [-3.4, -0.3, -1.3, "11 Au at 2.68–2.88 Å", 0.08], [-1.9, -5.1, -0.7, "12 Au at 2.76–2.89 Å", 0.04], [-15.5, 0.1, -0.1, "12 Au at 2.78–2.90 Å", 0.01, "between the dislocations"], [-3.3, 2.1, 4.7, "12 Au at 2.74–3.27 Å", -0.16]]}, "structures_in_PBEsol": {"about": "Of the main states. Atoms are given in Å from the guest, with z along the line, and at the core y normal to {111}. The crystal's nearest neighbours are 2.89 Å apart. A Löwdin charge depends on its basis, and suits only a comparison of the two places.", "clean_core": {"atoms_unlike_the_crystal's_by_common_neighbour_analysis_in_2.89_ang_of_line": {"hcp": 7, "other": 5}}, "at_the_core": {"ang_from_the_core's_middle": 5.8, "side": "the extra half-plane's (compressed)", "clean_site's_Voronoi_volume_percent_over_the_crystal's": -1.2, "nearest_atoms": "11 Au at 2.68–2.88 Å", "ang_off_its_site": 0.03, "host_atoms_that_moved_over_0.3_bonds": 0, "Lowdin_charge_e": 0.41, "moment_added_to_the_cell_muB": 3.1, "guest's_Hirshfeld_moment_muB": 3.02, "atoms": ["Fe 0.00 0.00 0.00", "Au 2.30 0.01 1.38", "Au -2.32 0.14 -1.39", "Au 2.30 0.02 -1.43", "Au -0.09 2.36 -1.38", "Au -2.33 0.13 1.44", "Au -0.09 2.36 1.44", "Au 0.67 -2.36 1.35", "Au -1.73 -2.28 -0.05", "Au -0.01 0.00 2.87", "Au -0.01 0.01 -2.87", "Au 0.67 -2.37 -1.50", "Au 2.56 2.44 0.00", "Au -2.73 2.54 0.07", "Au 3.11 -2.42 -0.11", "Au -1.76 -2.34 2.85", "Au -1.75 -2.34 -2.93"]}, "in_the_perfect_crystal": {"nearest_atoms": "12 Au at 2.83–2.85 Å", "ang_off_its_site": 0.0, "host_atoms_that_moved_over_0.3_bonds": 0, "Lowdin_charge_e": 0.42, "moment_added_to_the_cell_muB": 3.0, "guest's_Hirshfeld_moment_muB": 3.05, "atoms": ["Fe 0.00 0.00 0.00", "Au 2.45 0.00 -1.42", "Au -2.45 0.00 1.42", "Au -0.81 2.31 1.42", "Au 0.81 -2.31 -1.42", "Au 1.64 2.31 0.00", "Au 2.45 0.00 1.42", "Au -1.64 -2.31 0.00", "Au -2.45 0.00 -1.42", "Au 0.81 -2.31 1.42", "Au -0.81 2.31 -1.42", "Au 0.00 0.00 2.85", "Au 0.00 0.00 -2.85", "Au 3.34 -2.36 0.00", "Au -3.34 2.36 0.00", "Au 1.67 2.36 2.89", "Au -1.67 -2.36 -2.89", "Au -1.67 -2.36 2.89", "Au 1.67 2.36 -2.89"]}}, "run_times": ["PBEsol relaxation of the host alone in the dipole's cell, with a search for lower electronic states, in our DFT code (630 atoms): 240 s on one H200.", "a search of a defect's sites and shapes, with the learned potential PET-OMat, 2 runs (243 to 630 atoms): 79 to 98 s each on 16 vCPUs (AMD EPYC).", "PBEsol relaxation of the defect in the dipole's cell, with a search for lower electronic states, in our DFT code, 5 runs (630 atoms): 155 to 173 s each on one H100.", "PBEsol single point of the host alone in the dipole's cell, on a finer mesh, in our DFT code (630 atoms): 45 s on one H100.", "PBEsol single point of the defect in the dipole's cell, on a finer mesh, in our DFT code, 3 runs (630 atoms): 201 to 203 s each on one H100.", "r²SCAN single point of the defect in the dipole's cell, with a search for lower electronic states, in our DFT code (630 atoms): 362 s on one H100.", "r²SCAN single point of the host alone in the dipole's cell, with a search for lower electronic states, in our DFT code (630 atoms): 214 s on one H100.", "RPBE single point of the defect in the dipole's cell, with a search for lower electronic states, in our DFT code (630 atoms): 152 s on one H100.", "RPBE single point of the host alone in the dipole's cell, with a search for lower electronic states, in our DFT code (630 atoms): 135 s on one H100.", "PBEsol relaxation of the host alone in the perfect supercell, with a search for lower electronic states, in our DFT code (243 atoms): 644 s on 16 vCPUs (AMD EPYC).", "PBEsol relaxation of the defect in the perfect supercell, with a search for lower electronic states, in our DFT code (243 atoms): 29 s on one H100.", "PBEsol single point of the host alone in the perfect supercell, on a finer mesh, in our DFT code (243 atoms): 26 s on one H100.", "PBEsol single point of the defect in the perfect supercell, on a finer mesh, in our DFT code (243 atoms): 55 s on one H100.", "r²SCAN single point of the defect in the perfect supercell, with a search for lower electronic states, in our DFT code (243 atoms): 64 s on one H100.", "r²SCAN single point of the host alone in the perfect supercell, with a search for lower electronic states, in our DFT code (243 atoms): 846 s on 16 vCPUs (AMD EPYC).", "RPBE single point of the defect in the perfect supercell, with a search for lower electronic states, in our DFT code (243 atoms): 28 s on one H100.", "RPBE single point of the host alone in the perfect supercell, with a search for lower electronic states, in our DFT code (243 atoms): 603 s on 16 vCPUs (AMD EPYC)."]}